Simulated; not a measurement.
{"formula": "Ba11Ir4O24", "space_group": "I4_1/a", "property": "magnetic ground state among collinear orders", "method": {"name": "r²SCAN", "program": "dft", "known_error": "On insulators without a U in our tests, it told rightly whether a magnet has a net moment or is an antiferromagnet in 124 of 135, missed measured ordered moments by 0.4 μB on average, and gave an order to 9 of 22 that really have none. Its competing phases and elements may have used one too. Put on one zero, their energies agreed within 0.13 meV per atom in nine of ten, but about one magnetic run in fifty ended in another state."}, "notes": ["The moments are spins alone, and a site's is that within a sphere whose radius is about 0.4 of its atom's shortest bond. That holds only a third to three quarters of a 4d or 5d ion's spin.", "A label such as Ir1 counts that element's sites, in the structure's order.", "The values with spin–orbit coupling rest on a further run, with no atom moved and the spins started along c. All the others leave it out.", "The magnetic orders were compared without spin–orbit coupling, which is strong on Ir, and can change which is lowest."], "caution": "Some of these results are doubtful; see the notes after them.", "structure": {"origin_choice": 2, "cell": {"a": 12.267, "c": 16.74}, "sites": [["Ba", "4a", 0, 0.25, 0.125], ["Ba", "8e", 0, 0.25, 0.3606], ["Ba", "16f", 0.028, 0.0408, 0.7199], ["Ba", "16f", 0.2085, 0.014, 0.1353], ["Ir", "8c", 0, 0, 0], ["Ir", "8d", 0, 0, 0.5], ["O", "16f", 0.0112, 0.4875, 0.1148], ["O", "16f", 0.0732, 0.4261, 0.5835], ["O", "16f", 0.0957, 0.1183, 0.4819], ["O", "16f", 0.0988, 0.4347, 0.4243], ["O", "16f", 0.1127, 0.3872, 0.9881], ["O", "16f", 0.1112, 0.1113, 0.0025]], "relaxed_in": "r²SCAN", "starting_structure": "a guess, made by putting other elements into another crystal's structure, and relaxing or resizing it with learned potentials"}, "values": {"magnetic_order": "antiferromagnetic", "kind_of_order_is_decided_in_this_method": false, "net_moment_μB_per_formula_unit": 0.0, "site_moments_μB": {"Ir1": [1.11, -1.11], "Ir2": [0.78, -0.78], "O1": [0.18, -0.18], "O2": [0.1, -0.1], "O3": [0.08, -0.08], "O4": [0.18, -0.18], "O5": [0.15, -0.15], "O6": [0.18, -0.18]}, "with_spin_orbit": {"sizes_of_spin_moments_μB": {"Ir": {"from": 0.72, "to": 1.04}, "O": 0.14}}, "without_it_on_the_same_k_points": {"sizes_of_spin_moments_μB": {"Ir": {"from": 0.78, "to": 1.11}, "O": {"from": 0.08, "to": 0.18}}}, "list_of_orders": [{"order": "the ground state's order (spins opposed in all of the Ir1–Ir1 pairs at 6.03 Å, all of the Ir1–Ir2 pairs at 6.03 Å and none at 6.14 Å)", "energy_meV_per_magnetic_atom": -9.7}, {"order": "spins opposed in all of the Ir1–Ir1 pairs at 6.03 Å, 3/4 of the Ir1–Ir2 pairs at 6.03 Å and 1/4 at 6.14 Å", "energy_meV_per_magnetic_atom": -8.5}, {"order": "spins opposed in half of the Ir1–Ir1 pairs at 6.03 Å, half of the Ir1–Ir2 pairs at 6.03 Å and half at 6.14 Å", "energy_meV_per_magnetic_atom": -8.1}, {"order": "parallel spins", "energy_meV_per_magnetic_atom": 0}]}, "ground_state": {"method": "r²SCAN", "program": "dft", "energy_above_hull_meV_per_atom": 0}, "notes_on_the_results": {"notes": ["By their coarse meshes of k-points, the list's energies can be several meV off.", "The magnetic order is undecided, since the lowest states are too close to rank with confidence. One of them has a net moment of 2.0 μB per formula unit, and the values are for another. Spins are opposed in all of the Ir1–Ir1 pairs at 6.03 Å and in all of the Ir1–Ir2 pairs at 6.03 Å. The spins form alternating (001) layers, 4.2 Å apart. With its spins parallel, the net moment is 10.00 μB per formula unit, which counts the spin outside the spheres too.", "This is the lowest state found from 40 collinear starts. The list's distances and energies, per Ir, are from rougher runs with fewer k-points, on the structure relaxed from parallel spins. With the two compared states relaxed and with the full k-points, this state lies 11.1 meV per Ir below parallel spins. The list leaves out further states, from −7.8 up.", "Without a U, the gap in r²SCAN of a compound with moments on an open d shell can be several times too narrow."]}}